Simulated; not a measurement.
{"material": "R-3m Sb₂Te₃(0001) on Pnma GdScO₃(110)", "family": "junctions of semiconductors and insulators", "design": {"substrate": "GdScO3", "film": "Sb2Te3", "fit": 1}, "method": "One abrupt interface between two stoichiometric slabs in vacuum, at 0 K, with the film strained to the substrate. Indices are on the axes of each space group's standard setting. Each crystal was relaxed beforehand in r²SCAN+rVV10 in VASP. The learned potential PET-MAD ranked its faces and endings, and with D3 chose the arrangement, and but for magnetic metals and some other magnets set the film's thinning and inner displacements and each slab's far face, which DFT holds as they are. r²SCAN+rVV10 in our DFT code (PAW, 480 eV, dipole correction) relaxed up to 6 Å on each side of the interface, and the same atoms of each slab alone, for up to three pairs of endings. The values are those of the pair with the highest work of separation less the cost of its two cuts, which is the potential's less what the bare slabs gain in DFT. Band edges are those of the unstrained bulk crystals in HSE06, plus any spin–orbit shift, lined up by the atoms' potentials in each slab's middle, and followed to the interface along any field there. The spin–orbit shifts of Sb₂Te₃ are HSE06's own, on that build. They're how far the whole zone's edges move, against the mean potential, when the coupling is turned on. The spin–orbit shifts of GdScO₃ are from r²SCAN in VASP.", "check_against_measurements": {"summary": "The valence offsets were compared with published measurements on 103 pairs, whatever face was measured, and the conduction offsets on 40, many of them derived from measured gaps. They were 0.91 and 0.93 eV off (root mean square). Half of the valence offsets were within 0.38 eV, but 19 missed by over 1 eV, and the worst by 3.9 eV. Sorted afterwards, those with a face that is said to be made neutral by a partly filled plane, or with a warning of a field, did no better than predicting no change, and those with a gap of over 6 eV were about 1.2 eV off. The work and the dipole are unchecked. About a fifth of the library was added after this comparison: most of its magnets, ordered alloys and semimetals, every crystal of over 24 atoms, and those with Pr, Nd or a noble gas.", "properties": {"valence offset": {"bar": "missed, with a mean error in a change of 0.92 eV, against a bar of 0.35 and 1.76 for predicting no change", "least_change_taken_as_resolved": "0.95 eV"}, "conduction offset": {"bar": "missed, with a mean error in a change of 0.70 eV, against a bar of 0.35 and 1.42 for predicting no change", "least_change_taken_as_resolved": "0.95 eV"}}}, "known_limit": "Where our DFT code holds a lanthanide's 4f shell in the core, it uses pslibrary's PAW files with an added f projector. That projector was set by agreement with VASP, so a repeat in VASP isn't wholly independent. Our DFT code often warns that a k-mesh, which is shifted off Γ, lacks the crystal's symmetry. For 107 bulk crystals with that warning, the HSE06 gaps were within 0.1 eV of VASP's. Its effect on the slabs is untested.", "warnings": ["The 4f electrons of Gd are held in the core, as for a trivalent atom, by pslibrary's PAW files with an added f projector that was set by agreement with VASP.", "Nothing tests how far the two crystals would react in time, or whether this interface could be grown. Other faces, endings or oxygen contents can give very different values."], "caution": "Some of these results are doubtful; see the notes after them.", "substrate": {"formula": "GdScO3", "space_group": "Pnma", "lattice_lengths_A": [5.74, 7.91, 5.451], "face": "(110)", "cells_in_the_ending": 1, "outer_planes_before_relaxing": "Gd, O₂ at 0.4 Å, O at 0.9 Å, Sc₂ at 1.5 Å (the cut goes through a plane of GdO₄, and leaves it partly filled, with O₂)", "on_the_relaxed_bare_face": "each element's outermost atom lies at a depth of 0.0 Å for Gd, 0.1 Å for O and 1.2 Å for Sc", "hse06_gap_eV": 6.28, "r2scan_rvv10_gap_without_spin_orbit_coupling_eV": 5.03, "spin_orbit_coupling_included": true, "bare_ionisation_energy_eV": 5.73, "bare_electron_affinity_eV": -0.54}, "film": {"formula": "Sb2Te3", "space_group": "R-3m", "lattice_lengths_A": [4.282, 4.282, 31.137], "face": "(0001)", "cells_in_the_ending": 1, "outer_planes_before_relaxing": "Te, Sb at 1.7 Å", "on_the_relaxed_bare_face": "each element's outermost atom lies at a depth of 0.0 Å for Te and 1.7 Å for Sb", "note": "The lattice lengths are the unstrained crystal's, and the bare levels the strained film's.", "hse06_gap_eV": null, "r2scan_rvv10_gap_without_spin_orbit_coupling_eV": 0.32, "spin_orbit_coupling_included": true, "bare_ionisation_energy_eV": null, "bare_electron_affinity_eV": null}, "fit": "7 cells of Sb₂Te₃(0001) on 2 of GdScO₃(110), with [5-4-10] along [001], in 106.6 Å² and 265 atoms; the film is strained by −0.4% and −3.8% in the plane and +2.2% along its normal", "values": {"valence_offset_eV": null, "conduction_offset_eV": null, "work_of_separation_J_per_m2": 0.36, "shortest_distance_across_A": 3.1, "interface_dipole_eV": 0.52, "alignment": null}, "standard_errors": {}, "definitions": {"valence_offset_eV": "The film's valence edge less the substrate's.", "conduction_offset_eV": "The film's conduction edge less the substrate's.", "work_of_separation_J_per_m2": "The energy to part the interface into two relaxed slabs, with the film still strained.", "shortest_distance_across_A": "The shortest distance between an atom of the substrate and one of the film.", "interface_dipole_eV": "How far joining raises the film's levels against the substrate's, from where a common vacuum level puts them."}, "search": ["the learned potential PET-MAD, with D3's dispersion, relaxed 64 placings of 2 pairs of endings, and has a work of separation of 0.47 J/m² for this one", "GdScO₃ ends, before relaxing and in one cell of its face, in Gd, O₂ at 0.4 Å, O at 0.9 Å, Sc₂ at 1.5 Å (the cut goes through a plane of GdO₄, and leaves it partly filled, with O₂)", "Sb₂Te₃ ends, before relaxing and in one cell of its face, in Te, Sb at 1.7 Å", "the potential has no spin, and was given Y in place of Gd"], "other_endings": null, "bonding": "shortest distance across 3.10 Å (Te–Gd, the film's atom first); contacts within 1.17 times their covalent radii and 0.7 Å of both atoms' shortest: Te–Gd 2.8 per nm² at 3.10–3.40 Å", "structure": {"cell_A": [[-10.903, 0.0, 0.0], [-5.451, -9.773, 0.0], [0.0, 0.0, 64.0]], "symbols": "Gd O O O Sc Sc O Gd O O O O Gd O Sc Sc O Gd O O O O Gd O Sc Sc O Gd O O O O Gd O Sc Sc O Gd O O O O Gd O Sc Sc O Gd O O O O Gd O Sc Sc O Gd O O O O Gd O Sc Sc O Gd O O O O Gd O Sc Sc O O O Gd Gd O O O Sc Sc O Gd O O O O Gd O Sc Sc O Gd O O O O Gd O Sc Sc O Gd O O O O Gd O Sc Sc O Gd O O O O Gd O Sc Sc O Gd O O O O Gd O Sc Sc O Gd O O O O Gd O Sc Sc O Gd O O O O Gd O Sc Sc O O O Gd Te Sb Te Sb Te Te Sb Te Sb Te Te Sb Te Sb Te Te Sb Te Sb Te Te Sb Te Sb Te Te Sb Te Sb Te Te Sb Te Sb Te Te Sb Te Sb Te Te Sb Te Sb Te Te Sb Te Sb Te Te Sb Te Sb Te Te Sb Te Sb Te Te Sb Te Sb Te Te Sb Te Sb Te Te Sb Te Sb Te Te Sb Te Sb Te Te Sb Te Sb Te Te Sb Te Sb Te Te Sb Te Sb Te Te Sb Te Sb Te Te Sb Te Sb Te", "substrate_atoms": 160, "positions_from_the_learned_potential_A": [[-10.98, -9.25, 7.22], [-10.03, -1.44, 7.31], [-7.61, -9.47, 7.39], [-6.19, -7.13, 7.72], [-8.0, -7.67, 8.39], [-10.82, -2.85, 8.41], [-9.8, -8.83, 8.96], [-8.4, -0.95, 9.08], [-8.84, -6.0, 9.16], [-6.31, -4.33, 9.47], [-9.24, -3.01, 9.54], [-6.22, -1.45, 9.61], [-5.45, -6.39, 9.68], [-7.14, -8.39, 10.04], [-10.91, -9.45, 10.68], [-8.12, -4.56, 10.45], [-9.26, -0.76, 11.18], [-10.79, -2.82, 11.48], [-10.21, -7.67, 11.49], [-7.12, -6.0, 11.67], [-9.79, -4.79, 11.79], [-7.47, -3.14, 11.98], [-8.08, -7.99, 12.05], [-6.51, -0.24, 12.32], [-8.18, -1.34, 12.86], [-10.9, -6.23, 12.86], [-9.86, -2.41, 13.46], [-8.28, -4.42, 13.73], [-8.86, -9.34, 13.78], [-6.49, -7.68, 13.98], [-9.22, -6.47, 14.06], [-6.13, -4.81, 14.27], [-5.55, -9.73, 14.31], [-7.14, -1.96, 14.58], [-10.9, -3.03, 15.18], [-8.18, -7.92, 15.18], [-9.22, -4.1, 15.79], [-10.8, -6.11, 16.06], [-10.22, -1.25, 16.1], [-7.14, -9.36, 16.31], [-9.86, -8.16, 16.39], [-7.5, -6.49, 16.59], [-8.08, -1.64, 16.64], [-6.49, -3.65, 16.91], [-8.18, -4.72, 17.51], [-10.9, -9.6, 17.51], [-9.86, -5.78, 18.11], [-8.28, -7.79, 18.38], [-8.86, -2.94, 18.43], [-6.49, -1.28, 18.63], [-9.22, -0.07, 18.71], [-6.13, -8.18, 18.91], [-5.55, -3.33, 18.96], [-7.14, -5.33, 19.23], [-10.9, -6.4, 19.83], [-8.18, -1.52, 19.83], [-9.24, -7.5, 20.37], [-10.81, -9.52, 20.66], [-10.19, -4.62, 20.71], [-7.06, -2.95, 20.9], [-9.85, -1.75, 21.0], [-7.48, -0.07, 21.18], [-8.06, -4.92, 21.25], [-6.54, -6.97, 21.51], [-8.18, -8.07, 22.02], [-10.84, -3.19, 22.25], [-9.86, -9.13, 22.67], [-8.16, -1.36, 23.0], [-8.93, -6.31, 23.13], [-6.51, -4.72, 23.15], [-9.01, -3.44, 23.19], [-6.1, -1.75, 23.53], [-5.65, -6.8, 23.6], [-7.04, -8.71, 23.69], [-5.3, -0.08, 24.35], [-8.06, -4.88, 24.32], [-8.91, -0.67, 24.94], [-10.35, -8.02, 25.28], [-7.21, -6.31, 25.33], [-8.28, -8.25, 25.4], [-5.53, -9.25, 7.22], [-4.58, -1.44, 7.31], [-13.06, -9.47, 7.39], [-11.64, -7.13, 7.72], [-13.45, -7.67, 8.39], [-5.37, -2.85, 8.41], [-15.25, -8.83, 8.96], [-2.95, -0.95, 9.08], [-3.39, -6.0, 9.16], [-11.76, -4.33, 9.47], [-3.79, -3.01, 9.54], [-11.67, -1.45, 9.61], [-10.9, -6.39, 9.68], [-12.6, -8.39, 10.04], [-5.46, -9.45, 10.68], [-2.67, -4.56, 10.45], [-3.81, -0.76, 11.18], [-5.34, -2.82, 11.48], [-4.76, -7.67, 11.49], [-12.58, -6.0, 11.67], [-4.34, -4.79, 11.79], [-2.02, -3.14, 11.98], [-13.53, -7.99, 12.05], [-1.06, -0.24, 12.32], [-2.73, -1.34, 12.86], [-5.45, -6.23, 12.86], [-4.41, -2.41, 13.46], [-2.83, -4.42, 13.73], [-14.31, -9.34, 13.78], [-11.94, -7.68, 13.98], [-3.77, -6.47, 14.06], [-11.58, -4.81, 14.27], [-11.0, -9.73, 14.31], [-1.68, -1.96, 14.58], [-5.45, -3.03, 15.18], [-13.63, -7.92, 15.18], [-3.77, -4.1, 15.79], [-5.35, -6.11, 16.06], [-4.77, -1.25, 16.1], [-12.59, -9.36, 16.31], [-15.31, -8.16, 16.39], [-12.95, -6.49, 16.59], [-2.63, -1.64, 16.64], [-11.94, -3.65, 16.91], [-2.73, -4.72, 17.51], [-5.45, -9.6, 17.51], [-4.41, -5.78, 18.11], [-13.73, -7.79, 18.38], [-3.41, -2.94, 18.43], [-1.04, -1.28, 18.63], [-3.77, -0.07, 18.71], [-11.58, -8.18, 18.91], [-11.0, -3.33, 18.96], [-12.59, -5.33, 19.23], [-5.45, -6.4, 19.83], [-2.73, -1.52, 19.83], [-14.69, -7.51, 20.36], [-5.35, -9.53, 20.64], [-4.74, -4.6, 20.7], [-12.5, -2.95, 20.89], [-4.4, -1.74, 21.01], [-2.04, -0.07, 21.18], [-13.52, -4.92, 21.23], [-11.99, -6.99, 21.51], [-13.64, -8.07, 22.04], [-5.38, -3.19, 22.25], [-15.31, -9.15, 22.63], [-2.72, -1.34, 23.02], [-3.49, -6.26, 23.04], [-11.97, -4.73, 23.15], [-3.57, -3.41, 23.21], [-11.56, -1.75, 23.52], [-11.14, -6.81, 23.61], [-12.53, -8.71, 23.72], [-10.71, -0.08, 24.31], [-13.55, -4.89, 24.3], [-3.47, -0.61, 24.95], [-4.8, -8.06, 25.23], [-12.75, -6.34, 25.33], [-13.65, -8.37, 25.56], [-13.9, -9.43, 56.78], [-5.36, -8.95, 55.05], [-10.06, -1.48, 53.03], [-1.52, -0.99, 51.03], [-5.43, -8.89, 49.29], [-10.05, -1.48, 46.19], [-13.96, -9.39, 44.45], [-5.4, -8.91, 42.43], [-10.09, -1.45, 40.42], [-1.54, -0.98, 38.68], [-5.37, -8.93, 35.58], [-10.06, -1.48, 33.84], [-13.93, -9.35, 31.84], [-5.33, -8.93, 29.97], [-10.2, -1.39, 28.01], [-9.22, -3.84, 56.78], [-11.59, -3.36, 55.05], [-10.83, -5.67, 53.03], [-13.2, -5.18, 51.03], [-11.66, -3.31, 49.29], [-10.82, -5.67, 46.19], [-9.28, -3.8, 44.45], [-11.63, -3.33, 42.43], [-10.87, -5.64, 40.42], [-13.22, -5.17, 38.68], [-11.6, -3.34, 35.58], [-10.84, -5.67, 33.84], [-9.34, -3.73, 31.82], [-11.68, -3.32, 29.69], [-10.88, -5.61, 27.98], [-1.44, -1.05, 56.78], [-3.8, -0.57, 55.05], [-3.05, -2.87, 53.03], [-5.42, -2.39, 51.03], [-3.87, -0.52, 49.29], [-3.04, -2.88, 46.19], [-1.5, -1.01, 44.45], [-3.84, -0.54, 42.43], [-3.08, -2.85, 40.42], [-5.43, -2.38, 38.68], [-3.82, -0.55, 35.58], [-3.05, -2.87, 33.84], [-1.58, -1.01, 31.78], [-3.89, -0.54, 29.88], [-3.15, -2.85, 28.0], [-13.12, -5.24, 56.78], [-4.58, -4.76, 55.05], [-14.73, -7.06, 53.03], [-6.2, -6.57, 51.03], [-4.65, -4.7, 49.29], [-14.72, -7.07, 46.19], [-13.18, -5.2, 44.45], [-4.62, -4.72, 42.43], [-14.76, -7.04, 40.42], [-6.21, -6.57, 38.68], [-4.59, -4.74, 35.58], [-14.73, -7.06, 33.84], [-13.22, -5.18, 31.76], [-4.67, -4.59, 29.86], [-3.98, -6.96, 28.21], [-5.33, -2.44, 56.78], [-7.69, -1.97, 55.05], [-6.94, -4.27, 53.03], [-9.31, -3.78, 51.03], [-7.77, -1.91, 49.29], [-6.93, -4.28, 46.19], [-5.39, -2.41, 44.45], [-7.74, -1.93, 42.43], [-6.97, -4.25, 40.42], [-9.33, -3.77, 38.68], [-7.71, -1.95, 35.58], [-6.95, -4.27, 33.84], [-5.47, -2.39, 31.83], [-7.8, -1.9, 29.66], [-7.07, -4.19, 28.0], [-6.11, -6.63, 56.78], [-8.47, -6.16, 55.05], [-7.72, -8.46, 53.03], [-10.09, -7.97, 51.03], [-8.55, -6.1, 49.29], [-7.71, -8.46, 46.19], [-6.17, -6.6, 44.45], [-8.52, -6.12, 42.43], [-7.75, -8.44, 40.42], [-10.1, -7.96, 38.68], [-8.49, -6.14, 35.58], [-7.73, -8.46, 33.84], [-6.2, -6.57, 31.85], [-8.62, -5.97, 29.83], [-7.74, -8.41, 28.38], [-10.0, -8.03, 56.78], [-12.36, -7.55, 55.05], [-6.16, -0.08, 53.03], [-13.98, -9.37, 51.03], [-12.44, -7.5, 49.29], [-6.15, -0.09, 46.19], [-10.06, -7.99, 44.45], [-12.41, -7.52, 42.43], [-6.2, -0.06, 40.42], [-14.0, -9.36, 38.68], [-12.38, -7.53, 35.58], [-6.17, -0.08, 33.84], [-10.08, -7.97, 31.82], [-12.44, -7.44, 29.75], [-6.29, -0.04, 27.94]], "relaxed_positions_A": [[-10.98, -9.25, 7.22], [-10.03, -1.44, 7.31], [-7.61, -9.47, 7.39], [-6.19, -7.13, 7.72], [-8.0, -7.67, 8.39], [-10.82, -2.85, 8.41], [-9.8, -8.83, 8.96], [-8.4, -0.95, 9.08], [-8.84, -6.0, 9.16], [-6.31, -4.33, 9.47], [-9.24, -3.01, 9.54], [-6.22, -1.45, 9.61], [-5.45, -6.39, 9.68], [-7.14, -8.39, 10.04], [-10.91, -9.45, 10.68], [-8.12, -4.56, 10.45], [-9.26, -0.76, 11.18], [-10.79, -2.82, 11.48], [-10.21, -7.67, 11.49], [-7.12, -6.0, 11.67], [-9.79, -4.79, 11.79], [-7.47, -3.14, 11.98], [-8.08, -7.99, 12.05], [-6.51, -0.24, 12.32], [-8.18, -1.34, 12.86], [-10.9, -6.23, 12.86], [-9.86, -2.41, 13.46], [-8.28, -4.42, 13.73], [-8.86, -9.34, 13.78], [-6.49, -7.68, 13.98], [-9.22, -6.47, 14.06], [-6.13, -4.81, 14.27], [-5.55, -9.73, 14.31], [-7.14, -1.96, 14.58], [-10.9, -3.03, 15.18], [-8.18, -7.92, 15.18], [-9.22, -4.1, 15.79], [-10.8, -6.11, 16.06], [-10.22, -1.25, 16.1], [-7.14, -9.36, 16.31], [-9.86, -8.16, 16.39], [-7.5, -6.49, 16.59], [-8.08, -1.64, 16.64], [-6.49, -3.65, 16.91], [-8.18, -4.72, 17.51], [-10.9, -9.6, 17.51], [-9.86, -5.78, 18.11], [-8.28, -7.79, 18.38], [-8.86, -2.94, 18.43], [-6.49, -1.28, 18.63], [-9.22, -0.07, 18.71], [-6.13, -8.18, 18.91], [-5.55, -3.33, 18.96], [-7.14, -5.33, 19.23], [-10.9, -6.4, 19.83], [-8.18, -1.52, 19.83], [-9.24, -7.47, 20.43], [-10.81, -9.5, 20.68], [-10.22, -4.65, 20.77], [-7.07, -2.94, 20.94], [-9.84, -1.78, 21.03], [-7.51, -0.07, 21.18], [-8.05, -4.94, 21.27], [-6.55, -6.98, 21.52], [-8.16, -8.09, 22.04], [-10.85, -3.22, 22.27], [-9.85, -9.11, 22.75], [-8.19, -1.38, 23.0], [-8.87, -6.44, 23.36], [-6.51, -4.74, 23.17], [-9.02, -3.51, 23.21], [-6.11, -1.78, 23.56], [-5.61, -6.82, 23.62], [-7.01, -8.74, 23.7], [-5.31, -0.12, 24.38], [-8.02, -4.86, 24.38], [-8.91, -0.7, 25.02], [-10.51, -8.1, 25.41], [-7.16, -6.24, 25.48], [-8.35, -8.15, 25.33], [-5.53, -9.25, 7.22], [-4.58, -1.44, 7.31], [-13.06, -9.47, 7.39], [-11.64, -7.13, 7.72], [-13.45, -7.67, 8.39], [-5.37, -2.85, 8.41], [-15.25, -8.83, 8.96], [-2.95, -0.95, 9.08], [-3.39, -6.0, 9.16], [-11.76, -4.33, 9.47], [-3.79, -3.01, 9.54], [-11.67, -1.45, 9.61], [-10.9, -6.39, 9.68], [-12.6, -8.39, 10.04], [-5.46, -9.45, 10.68], [-2.67, -4.56, 10.45], [-3.81, -0.76, 11.18], [-5.34, -2.82, 11.48], [-4.76, -7.67, 11.49], [-12.58, -6.0, 11.67], [-4.34, -4.79, 11.79], [-2.02, -3.14, 11.98], [-13.53, -7.99, 12.05], [-1.06, -0.24, 12.32], [-2.73, -1.34, 12.86], [-5.45, -6.23, 12.86], [-4.41, -2.41, 13.46], [-2.83, -4.42, 13.73], [-14.31, -9.34, 13.78], [-11.94, -7.68, 13.98], [-3.77, -6.47, 14.06], [-11.58, -4.81, 14.27], [-11.0, -9.73, 14.31], [-1.68, -1.96, 14.58], [-5.45, -3.03, 15.18], [-13.63, -7.92, 15.18], [-3.77, -4.1, 15.79], [-5.35, -6.11, 16.06], [-4.77, -1.25, 16.1], [-12.59, -9.36, 16.31], [-15.31, -8.16, 16.39], [-12.95, -6.49, 16.59], [-2.63, -1.64, 16.64], [-11.94, -3.65, 16.91], [-2.73, -4.72, 17.51], [-5.45, -9.6, 17.51], [-4.41, -5.78, 18.11], [-13.73, -7.79, 18.38], [-3.41, -2.94, 18.43], [-1.04, -1.28, 18.63], [-3.77, -0.07, 18.71], [-11.58, -8.18, 18.91], [-11.0, -3.33, 18.96], [-12.59, -5.33, 19.23], [-5.45, -6.4, 19.83], [-2.73, -1.52, 19.83], [-14.71, -7.5, 20.41], [-5.35, -9.53, 20.66], [-4.77, -4.63, 20.76], [-12.51, -2.93, 20.94], [-4.39, -1.76, 21.04], [-2.06, -0.06, 21.18], [-13.52, -4.94, 21.25], [-11.98, -7.03, 21.51], [-13.64, -8.09, 22.05], [-5.38, -3.2, 22.26], [-15.3, -9.15, 22.7], [-2.71, -1.36, 23.04], [-3.43, -6.31, 23.13], [-11.98, -4.74, 23.18], [-3.58, -3.45, 23.24], [-11.53, -1.76, 23.57], [-11.14, -6.82, 23.62], [-12.53, -8.75, 23.72], [-10.72, -0.09, 24.37], [-13.54, -4.89, 24.33], [-3.48, -0.61, 25.01], [-4.81, -8.09, 25.33], [-12.73, -6.28, 25.45], [-13.61, -8.36, 25.58], [-13.91, -9.42, 56.8], [-5.37, -8.95, 55.07], [-10.07, -1.48, 53.06], [-1.54, -0.99, 51.05], [-5.45, -8.89, 49.31], [-10.06, -1.48, 46.21], [-13.97, -9.39, 44.48], [-5.42, -8.91, 42.46], [-10.11, -1.45, 40.44], [-1.55, -0.98, 38.7], [-5.39, -8.93, 35.6], [-10.08, -1.48, 33.86], [-13.96, -9.36, 31.87], [-5.38, -8.91, 29.98], [-10.2, -1.38, 28.0], [-9.24, -3.84, 56.8], [-11.6, -3.36, 55.07], [-10.85, -5.67, 53.06], [-13.22, -5.18, 51.05], [-11.68, -3.31, 49.31], [-10.84, -5.67, 46.21], [-9.3, -3.8, 44.48], [-11.65, -3.33, 42.46], [-10.89, -5.64, 40.44], [-13.24, -5.17, 38.7], [-11.62, -3.34, 35.6], [-10.86, -5.66, 33.86], [-9.36, -3.75, 31.86], [-11.69, -3.32, 29.66], [-10.96, -5.64, 27.95], [-1.45, -1.05, 56.8], [-3.81, -0.57, 55.07], [-3.06, -2.87, 53.06], [-5.43, -2.38, 51.05], [-3.89, -0.51, 49.31], [-3.05, -2.88, 46.21], [-1.51, -1.01, 44.48], [-3.86, -0.53, 42.46], [-3.1, -2.85, 40.44], [-5.45, -2.38, 38.7], [-3.83, -0.55, 35.6], [-3.07, -2.87, 33.86], [-1.57, -1.02, 31.82], [-3.9, -0.52, 29.94], [-3.18, -2.8, 28.05], [-13.13, -5.24, 56.8], [-4.59, -4.76, 55.07], [-14.75, -7.06, 53.06], [-6.21, -6.57, 51.05], [-4.67, -4.7, 49.31], [-14.74, -7.07, 46.21], [-13.19, -5.2, 44.48], [-4.64, -4.72, 42.46], [-14.78, -7.04, 40.44], [-6.23, -6.56, 38.7], [-4.61, -4.74, 35.6], [-14.75, -7.06, 33.86], [-13.24, -5.17, 31.79], [-4.69, -4.6, 29.89], [-4.03, -6.95, 28.22], [-5.35, -2.44, 56.8], [-7.71, -1.97, 55.07], [-6.96, -4.27, 53.06], [-9.33, -3.78, 51.05], [-7.78, -1.91, 49.31], [-6.95, -4.27, 46.21], [-5.41, -2.41, 44.48], [-7.75, -1.93, 42.46], [-6.99, -4.25, 40.44], [-9.34, -3.77, 38.7], [-7.73, -1.95, 35.6], [-6.96, -4.27, 33.86], [-5.5, -2.38, 31.87], [-7.82, -1.92, 29.64], [-7.07, -4.2, 27.99], [-6.12, -6.63, 56.8], [-8.49, -6.16, 55.07], [-7.74, -8.46, 53.06], [-10.11, -7.97, 51.05], [-8.56, -6.1, 49.31], [-7.73, -8.46, 46.21], [-6.18, -6.6, 44.48], [-8.53, -6.12, 42.46], [-7.77, -8.43, 40.44], [-10.12, -7.96, 38.7], [-8.51, -6.14, 35.6], [-7.74, -8.46, 33.86], [-6.23, -6.57, 31.87], [-8.67, -5.97, 29.81], [-7.78, -8.41, 28.37], [-10.02, -8.03, 56.8], [-12.38, -7.55, 55.07], [-6.18, -0.08, 53.06], [-14.0, -9.36, 51.05], [-12.46, -7.49, 49.31], [-6.17, -0.09, 46.21], [-10.08, -7.99, 44.48], [-12.43, -7.51, 42.46], [-6.21, -0.06, 40.44], [-14.01, -9.36, 38.7], [-12.4, -7.53, 35.6], [-6.18, -0.08, 33.86], [-10.11, -7.96, 31.85], [-12.51, -7.45, 29.79], [-6.28, -0.04, 28.02]], "largest_force_eV_per_A": 0.025}, "notes_on_the_results": {"warnings": ["GdScO₃'s bare levels, and so the dipole, are those of its partly filled plane, and may be far from a real surface's. So may the line-up, where the crystals hardly bond.", "Over the whole zone, and with spin–orbit coupling, HSE06 leaves Sb₂Te₃ next to no gap, so it has no band edges to line up."], "why_null": "Values of hse06_gap_eV, bare_ionisation_energy_eV, bare_electron_affinity_eV, valence_offset_eV, conduction_offset_eV, alignment and other_endings that aren't known to be sound are left out."}, "run_times": ["structure search with the learned potential PET-MAD and D3 (265 atoms): 747 s on 16 vCPUs (AMD EPYC).", "r²SCAN+rVV10 potentials and edges of a bulk crystal in our DFT code (20 atoms): 10 s on 16 vCPUs (AMD EPYC).", "HSE06 band edges of a bulk crystal in our DFT code (20 atoms): 62 s on 60 vCPUs (AMD EPYC).", "r²SCAN+rVV10 potentials and edges of a bulk crystal in our DFT code (5 atoms): 5 s on 16 vCPUs (AMD EPYC).", "HSE06 band edges of a bulk crystal in our DFT code (5 atoms): 10 s on 16 vCPUs (AMD EPYC).", "r²SCAN+rVV10 relaxation of a slab in our DFT code, 3 runs (265 atoms): 2,691 to 6,991 s each on 60 vCPUs (AMD EPYC, Intel Xeon).", "r²SCAN+rVV10 single point of a slab in our DFT code, 2 runs (265 atoms): 1,501 to 1,769 s each on 60 vCPUs (Intel Xeon).", "r²SCAN+rVV10 relaxation of a slab in our DFT code, 2 runs (160 atoms): 470 to 570 s each on 16 vCPUs (AMD EPYC).", "r²SCAN+rVV10 single point of a slab in our DFT code, 2 runs (160 atoms): 148 to 367 s each on 16 vCPUs (AMD EPYC, Intel Xeon).", "r²SCAN+rVV10 relaxation of a slab in our DFT code (105 atoms): 136 s on 16 vCPUs (Intel Xeon).", "r²SCAN+rVV10 single point of a slab in our DFT code (105 atoms): 107 s on 16 vCPUs (AMD EPYC).", "HSE06 band edges of GdScO₃, at listed points and over the zone, in our DFT code (20 atoms): 14 s on 16 vCPUs (AMD EPYC).", "HSE06 band edges of Sb₂Te₃, at listed points and over the zone, in our DFT code (5 atoms): 10 s on 16 vCPUs (AMD EPYC).", "HSE06 band edges of Sb₂Te₃ over the zone, without and with spin–orbit coupling, each started from r²SCAN, in our DFT code (5 atoms): 398 s on 16 vCPUs (Intel Xeon)."]}